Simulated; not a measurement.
{"property": "nucleation of a metal on a surface: a small cluster, flat against heaped", "metal": "Rh", "atoms": 4, "substrate": "bare monoclinic HfO₂(-111)", "series": ["Rh clusters on bare monoclinic HfO₂(-111), by the number of atoms", "Clusters of 4 atoms on bare monoclinic HfO₂(-111), by the metal", "Clusters of 4 Rh atoms, by the substrate"], "slab": "The slab was cut from the bulk crystal, with 3 trilayers, of which the lowest is held. Its back is bare and relaxed. Its cell has 108 atoms.", "method": "Plane-wave PAW DFT, with a dipole correction, a 2×2 k-mesh and 0.03 eV of Gaussian smearing, from which the energies are extrapolated to none. r²SCAN+rVV10 (cutoff 570 eV) chose the structures. PBEsol (510 eV) and rev-vdW-DF2 (510 eV) relaxed those again wherever they give a value, with no wider search. All are on r²SCAN+rVV10's lattice. HSE06+D3(BJ) (510 eV) gives single points on r²SCAN+rVV10's structures. In the DFT code each final energy had a search for lower electronic states with collinear spins, which doesn't try every magnetic order. There is no spin–orbit, zero-point or thermal term, and no vibrations were calculated. The free atom is in each method's lowest state, which needn't be the real atom's.", "search": "The learned potentials PET-MAD-S v1.6.0 and PET-OMat-S v1.0.0 (with D3) and a third one relaxed 490 random, grown and altered starts, and any that split or came within 4.3 Å of its periodic image was dropped. r²SCAN+rVV10 at 450 eV on a 1×1 k-mesh shifted off Γ began to relax 20 of their low structures, and went on with 6, of which 3 had the full settings. A potential also chose some of the relaxations' steps, but every structure here ends on DFT's own forces (at most 0.06 eV/Å, or 0.08 in the other relaxed methods).", "definitions": "A cluster is heaped if an atom sits on top of others, or stands over 1.2 Å above one and clearly further from the slab, so an upright one counts. Any other is called flat, and can be tilted, puckered or even three-dimensional. Either may be a saddle. One under which a bond of the slab has parted counts apart, as reacted. Reactions, alloying and defects weren't searched for. But for their difference, the energies are of the lower of flat and heaped, and a positive binding is a gain.", "known_errors": "This method missed our own marks against measurements. In r²SCAN+rVV10, dimers' binding on metals had a median error of 47% (0.09 eV; always guessing the measured median gives 34%), too strong in 6 of 14, with the right sign in 10 of 11 changes over 0.1 eV. Lone atoms' binding, nearly all on metals, had a median error of 26% (0.53 eV; always guessing the measured median gives 15%), too strong in 21 of 26, with the right sign in 48 of 62 changes over 0.1 eV. Whether the flat cluster of six is the lower gave the observed wetting in 50 of 59 pairs, and wrongly said 'wets' in 9 and 'does not wet' in 0, while guessing that metals alone are wetted gets 50. No nitride, silica or passivated face was among these. A search of twice the effort from another seed, on 25 random pairs of this sort, ended over 0.1 eV lower for 8 of 129 structures and as much higher for 1 (by at most 1.2 eV, or 11% of that one's binding against free atoms). It found 6 forms that the first hadn't, and missed 3. With a denser mesh (and a metal one layer thicker) or a wider sheet, the binding per atom of 12 clusters of four against free atoms moved by at most 0.09 eV (2%). Heaped less flat moved by at most 0.11 eV (10% of its mean size), but for one case whose new search missed the lowest heap, by 2.0 eV.", "doubts": ["Some of these results are doubtful; see the notes after them."], "energies_eV": {"heaped less flat, for the whole cluster (positive if flat is lower)": {"r²SCAN+rVV10": -0.42, "PBEsol": -0.82, "rev-vdW-DF2": -0.63, "HSE06+D3(BJ)": -0.54}, "binding per atom, against lone adatoms": {"r²SCAN+rVV10": 1.04, "PBEsol": 1.24, "rev-vdW-DF2": 1.16, "HSE06+D3(BJ)": 0.83}, "binding of the last atom, against a lone adatom": {"r²SCAN+rVV10": 1.65, "PBEsol": 2.31, "rev-vdW-DF2": 2.27}, "energy per atom over the bulk metal": {"r²SCAN+rVV10": 2.06, "PBEsol": 2.19, "rev-vdW-DF2": 2.07}, "binding per atom, against free atoms": {"r²SCAN+rVV10": 3.73, "PBEsol": 4.48, "rev-vdW-DF2": 4.04, "HSE06+D3(BJ)": 3.17}, "binding against two clusters, of 2 and 2 atoms": {"r²SCAN+rVV10": 1.53, "PBEsol": 1.64, "rev-vdW-DF2": 1.7, "HSE06+D3(BJ)": 0.89}}, "agreement_on_the_sign": {"heaped less flat, for the whole cluster (positive if flat is lower)": "all 4 methods agree", "binding per atom, against lone adatoms": "all 4 methods agree"}, "structures_in_r²SCAN+rVV10": {"surface_cell_ang": [[11.87, 0.0], [-4.94, 11.03]], "flat": {"shape": "planar", "raised_atoms": 0, "distances_between_neighbours_ang": [2.33, 2.35, 2.41, 2.5], "each_atom's_nearest_in_the_slab_ang": ["Hf 2.66, O 2.71, O 3.04", "O 2.16, O 2.28", "O 2.43, Hf 2.64", "O 2.12"], "heights_over_the_clean_slab's_highest_atom_but_H_ang": [1.44, 0.83, 1.03, 1.27], "largest_move_of_a_slab_atom_but_H_ang": 0.53, "bader_charge_e": 0.14, "atoms'_Hirshfeld_moments_muB": [0.7, 1.0, 0.8, 1.3], "moment_of_the_cell_muB": 4.0, "highest_filled_and_lowest_empty_level_on_the_mesh_from_the_vacuum_eV": [-4.66, -4.08], "binding_within_the_cluster_lifted_off_and_frozen_eV": 8.82, "binding_of_that_frozen_cluster_to_the_slab_eV": 5.66, "distance_to_its_periodic_image_ang": 8.6, "atoms_from_its_middle_ang": ["Rh -1.62 -0.05 0.30", "Rh 0.00 -1.74 -0.31", "Rh 1.68 0.11 -0.11", "Rh -0.06 1.67 0.13"], "nearest_slab_atoms_ang": ["O 0.04 3.40 -1.09", "O -0.54 -3.67 -1.09", "O -0.88 -1.30 -2.37", "O 3.07 -1.14 -1.67", "Hf 1.09 -0.67 -2.56", "Hf -2.05 0.56 -2.26", "O -3.27 -1.11 -1.56", "O -0.12 1.13 -2.80", "Hf -2.18 -2.93 -2.09", "Hf 4.17 0.77 -2.02", "Hf 1.20 2.68 -2.65", "O 3.03 2.67 -1.59", "O -2.65 2.65 -1.68", "O 1.54 -2.69 -3.08", "O 2.37 0.86 -3.31"]}, "heaped": {"shape": "three-dimensional", "raised_atoms": 1, "distances_between_neighbours_ang": [2.4, 2.44, 2.45, 2.55, 2.56, 2.59], "each_atom's_nearest_in_the_slab_ang": ["O 2.17", "Hf 4.25", "O 2.17, O 2.44", "O 2.15, O 2.21"], "heights_over_the_clean_slab's_highest_atom_but_H_ang": [1.08, 2.72, 0.84, 0.56], "largest_move_of_a_slab_atom_but_H_ang": 0.46, "bader_charge_e": 0.06, "atoms'_Hirshfeld_moments_muB": [0.5, 0.4, 0.7, 0.2], "moment_of_the_cell_muB": 2.0, "highest_filled_and_lowest_empty_level_on_the_mesh_from_the_vacuum_eV": [-4.72, -4.07], "binding_within_the_cluster_lifted_off_and_frozen_eV": 9.21, "binding_of_that_frozen_cluster_to_the_slab_eV": 5.69, "distance_to_its_periodic_image_ang": 9.5, "atoms_from_its_middle_ang": ["Rh 1.52 -0.30 -0.22", "Rh -0.23 0.18 1.41", "Rh -0.86 -1.19 -0.46", "Rh -0.43 1.32 -0.74"], "nearest_slab_atoms_ang": ["O -0.63 1.28 -2.88", "O -1.38 -1.18 -2.56", "O 2.67 -1.06 -1.90", "O -0.45 3.46 -1.28", "O -1.04 -3.49 -1.26", "Hf 0.61 -0.55 -2.69", "Hf -2.59 0.62 -2.46", "Hf 0.77 2.86 -2.82", "Hf -2.68 -2.83 -2.24", "Hf 3.67 0.92 -2.16", "O -3.75 -0.96 -1.74", "O -3.14 2.71 -1.85"]}}, "states_in_HSE06+D3(BJ)": {"flat": {"moment_of_the_cell_muB": 4.0, "highest_filled_and_lowest_empty_level_on_the_mesh_from_the_vacuum_eV": [-5.22, -3.6]}, "heaped": {"moment_of_the_cell_muB": 2.0, "highest_filled_and_lowest_empty_level_on_the_mesh_from_the_vacuum_eV": [-5.22, -3.58]}, "clean slab": {"band_edges_from_the_vacuum_on_a_2x2_mesh_through_Gamma_eV": [-7.52, -1.91]}, "D3's_part_of_heaped_less_flat_which_can_jump_with_coordination_eV": 0.07}, "lone_adatom": {"binding_against_the_free_atom_eV": {"r²SCAN+rVV10": 2.69, "PBEsol": 3.24, "rev-vdW-DF2": 2.88, "HSE06+D3(BJ)": 2.34}, "in_r²SCAN+rVV10": {"each_atom's_nearest_in_the_slab_ang": ["O 2.11, O 2.21"], "heights_over_the_clean_slab's_highest_atom_but_H_ang": [0.48], "largest_move_of_a_slab_atom_but_H_ang": 0.49, "bader_charge_e": 0.06, "atoms'_Hirshfeld_moments_muB": [0.9], "moment_of_the_cell_muB": 1.0, "highest_filled_and_lowest_empty_level_on_the_mesh_from_the_vacuum_eV": [-5.05, -3.24]}}, "free_atom's_unpaired_electrons": {"r²SCAN+rVV10": 3.0, "PBEsol": 3.0, "rev-vdW-DF2": 3.0, "HSE06+D3(BJ)": 3.0}, "bulk_metal_cohesive_energy_eV": {"r²SCAN+rVV10": 5.79, "PBEsol": 6.67, "rev-vdW-DF2": 6.11}, "clean_slab_in_r²SCAN+rVV10": {"band_edges_from_the_vacuum_on_a_2x2_mesh_through_Gamma_eV": [-6.84, -2.35]}, "other_runs": "Those of the lone adatom, the clean slab and the other references are in this pair's record of two atoms, and each smaller cluster's in its own.", "notes_on_the_results": {"doubts": ["With 1 Rh a reacted structure lies lower in r²SCAN+rVV10, so the intact ones that the energies use are only metastable.", "The program questioned the state or energy of the flat cluster in HSE06+D3(BJ) (unconfirmed_state)."]}, "run_times": ["relaxations with a learned potential, and not DFT, 5 runs (112 atoms): 2 to 12 s each on one shared H100.", "search for a cluster's structures on the learned potential PET-MAD-S v1.6.0 (112 atoms): 692 s on 8 vCPUs (Intel Xeon).", "search for a cluster's structures on the learned potential PET-OMat-S v1.0.0 (112 atoms): 1,050 s on 8 vCPUs (AMD EPYC).", "r²SCAN+rVV10 points of a first look at a cluster, in the DFT code, 11 runs (112 atoms): 347 to 1,411 s each on 8 vCPUs (AMD EPYC, Intel Xeon).", "r²SCAN+rVV10 points of a first look at a cluster (first steps chosen on PET-MAD-S v1.6.0, corrected to them), in the DFT code, 5 runs (112 atoms): 407 to 902 s each on 8 vCPUs (AMD EPYC, Intel Xeon).", "r²SCAN+rVV10 points of a first look at a cluster (first steps chosen on PET-OMat-S v1.0.0, corrected to them), in the DFT code, 4 runs (112 atoms): 370 to 1,408 s each on 8 vCPUs (AMD EPYC, Intel Xeon).", "r²SCAN+rVV10 points that relax a cluster, in the DFT code, 3 runs (112 atoms): 720 to 1,482 s each on 8 vCPUs (Intel Xeon).", "r²SCAN+rVV10 points that relax a cluster (first steps chosen on PET-MAD-S v1.6.0, corrected to them), in the DFT code, 2 runs (112 atoms): 519 to 779 s each on 8 vCPUs (Intel Xeon).", "r²SCAN+rVV10 points that relax a cluster (first steps chosen on PET-OMat-S v1.0.0, corrected to them), in the DFT code (112 atoms): 572 s on 8 vCPUs (Intel Xeon).", "r²SCAN+rVV10 points that relax a cluster, with the search for lower states, in the DFT code, 2 runs (112 atoms): 1,726 to 2,562 s each on 16 vCPUs (AMD EPYC, Intel Xeon).", "r²SCAN+rVV10 points that relax a cluster, with the search for lower states (first steps chosen on PET-MAD-S v1.6.0, corrected to them), in the DFT code (112 atoms): 3,307 s on 16 vCPUs (Intel Xeon).", "PBEsol points that relax a cluster, with the search for lower states, in the DFT code (112 atoms): 1,029 s on 16 vCPUs (Intel Xeon).", "rev-vdW-DF2 points that relax a cluster, with the search for lower states, in the DFT code (112 atoms): 581 s on 16 vCPUs (AMD EPYC).", "HSE06+D3(BJ) single point of a cluster on its slab, with the search for lower states, in the DFT code, 2 runs (112 atoms): 343 to 509 s each on one H200.", "r²SCAN+rVV10 single points of a cluster lifted off its slab, with the search for lower states, in the DFT code, 2 runs (4 atoms): 504 to 647 s each on 8 vCPUs (AMD EPYC, Intel Xeon).", "PBEsol points that relax a cluster, with the search for lower states (first steps chosen on PET-MAD-S v1.6.0, corrected to them), in the DFT code (112 atoms): 496 s on 16 vCPUs (AMD EPYC).", "rev-vdW-DF2 points that relax a cluster, with the search for lower states (first steps chosen on PET-MAD-S v1.6.0, corrected to them), in the DFT code (112 atoms): 586 s on 16 vCPUs (AMD EPYC)."]}